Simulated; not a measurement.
{"series": "Single impacts of Ar at 25 eV on α-quartz SiO₂(0001), along the normal, aimed at point 1 of an evenly scattered sequence", "what_changes": "the surface's ending or coverage, and with it the atoms at the aim", "about": "These values are gathered from the members' own records, and the series may have further members that aren't given here. A pair of members is compared in the methods that have both. The methods disagree on it if two put it in opposite orders, each by more than any stated margin, and it's otherwise too close to tell if one is within that margin. Signs are counted likewise. A percentage is null where the mean size is within the margin. Agreement between methods doesn't show that they're right.", "quantities": [{"quantity": "the share of its energy that the projectile takes away, in %", "methods_and_checks": ["Each value is from one trajectory of a neutral atom into a slab at rest, by Born–Oppenheimer dynamics in VASP in the functional that is named. It hasn't been checked against measurements. The periodic cells are small, which can change what leaves and the damage. Such cells were tested against much larger ones with Ar, on a learned potential. Where either cell lost an atom off its top, both lost as many in about 70%. The counts of broken bonds differed by 28% of their mean. Bonds are judged by distance."], "members": [{"member": "bare α-quartz SiO₂(0001), closed by siloxane bridges", "note": "In r²SCAN: The Ar is still trapped at the end, and once relaxed lies 1.7 Å beneath the host's top, 2.63 Å from the nearest O. Nothing leaves within 534 fs. Once relaxed, the slab's remaining atoms are within 0.4 Å of their places, and no bond between them is broken or new. Its own record lists a doubt.", "r²SCAN": 0.0}, {"member": "α-quartz SiO₂(0001) with 9.7 geminal silanols per nm²", "note": "In r²SCAN: The Ar is reflected, and keeps 2.46 eV (9.9% of its energy). Nothing else leaves within 345 fs. No bond is left broken or new. Its own record lists a doubt.", "r²SCAN": 9.9}, {"member": "α-quartz SiO₂(0001) with 9.7 geminal silanols per nm², after adding 2.8 HCl per nm²", "note": "In r²SCAN: The Ar is reflected, and keeps 0.79 eV (3.2% of its energy). Knocked off the top: HCl (loose before the impact) and HCl (loose before the impact). Once relaxed, atoms of the slab that have moved by over 1 Å: 1 Cl and 3 H (the deepest began 0.7 Å above the host's top). The furthest move is 2.19 Å. Bonds between its remaining atoms that are broken: none. New ones: none. Its own record lists a doubt.", "r²SCAN": 3.2}, {"member": "α-quartz SiO₂(0001) with 9.7 geminal silanols per nm², after adding 2.8 HF per nm²", "note": "In r²SCAN: The Ar is reflected, and keeps 1.02 eV (4.1% of its energy). Knocked off the top: H₂O (loose before the impact) and H₂O (loose before the impact). Once relaxed, atoms of the slab that have moved by over 1 Å: 3 H (the deepest began 0.1 Å beneath the host's top), of which 1 took a like atom's place (1 with no change of bonds, as when a group turns). The furthest move is 1.61 Å. Bonds between its remaining atoms that are broken: none. New ones: none. Its own record lists a doubt.", "r²SCAN": 4.1}, {"member": "α-quartz SiO₂(0001) with 9.7 geminal silanols per nm², after adding 5.6 HCl per nm²", "note": "In r²SCAN: The Ar is reflected, and keeps 1.26 eV (5.0% of its energy). Knocked off the top: HCl (loose before the impact). Once relaxed, atoms of the slab that have moved by over 1 Å: 4 Cl and 9 H (the deepest began 0.4 Å beneath the host's top), of which 3 took a like atom's place (3 with no change of bonds, as when a group turns). The furthest move is 2.08 Å. Bonds between its remaining atoms that are broken: 1 Cl–H. New ones: 1 Cl–H (1.35 Å). Its own record lists a doubt.", "r²SCAN": 5.0}, {"member": "α-quartz SiO₂(0001) with 9.7 geminal silanols per nm², after adding 5.6 HF per nm²", "note": "In r²SCAN: The Ar is reflected, and keeps 0.88 eV (3.5% of its energy). Nothing else leaves within 382 fs. Once relaxed, atoms of the slab that have moved by over 1 Å: 1 Si, 3 O and 4 H (the deepest began 4.2 Å beneath the host's top), of which 1 took a like atom's place. The furthest move is 6.43 Å. Bonds between its remaining atoms that are broken: 3 Si–O and 1 O–H. New ones: 4 Si–O and 1 O–H (0.97 to 1.79 Å). Its own record lists a doubt.", "r²SCAN": 3.5}, {"member": "α-quartz SiO₂(0001) with 9.7 geminal silanols per nm², after 6.3 exchanges per nm² of OH for Cl", "note": "In r²SCAN: The Ar is reflected, and keeps 1.70 eV (6.8% of its energy). Nothing else leaves within 593 fs. No bond is left broken or new. Its own record lists a doubt.", "r²SCAN": 6.8}, {"member": "α-quartz SiO₂(0001) with 9.7 geminal silanols per nm², after 6.3 exchanges per nm² of OH for F", "note": "In r²SCAN: The Ar is reflected, and keeps 0.42 eV (1.7% of its energy). Nothing else leaves within 352 fs. Once relaxed, atoms of the slab that have moved by over 1 Å: 1 Si, 1 F and 1 H (the deepest began 1.1 Å beneath the host's top). The furthest move is 3.11 Å. Bonds between its remaining atoms that are broken: 1 Si–F. New ones: 1 Si–F and 1 Si–O (1.74 to 1.88 Å). Its own record lists a doubt.", "r²SCAN": 1.7}, {"member": "α-quartz SiO₂(0001) with 9.7 geminal silanols per nm², after 9.7 exchanges per nm² of OH for Cl", "note": "In r²SCAN: The Ar hasn't left by the end, when it's 0.3 Å beneath the host's top, with 0.1 eV of kinetic energy. Once relaxed it lies 3.2 Å above the host's top, 3.65 Å from the nearest Cl. Nothing leaves within 551 fs. Once relaxed, the slab's remaining atoms are within 0.5 Å of their places, and no bond between them is broken or new. Its own record lists a doubt."}, {"member": "α-quartz SiO₂(0001) with 9.7 geminal silanols per nm², after 9.7 exchanges per nm² of OH for F", "note": "In r²SCAN: The Ar is reflected, and keeps 3.61 eV (14.4% of its energy). Nothing else leaves within 310 fs. No bond is left broken or new.", "r²SCAN": 14.4}]}, {"quantity": "the projectile's greatest depth beneath the top layer of Si atoms, in Å", "methods_and_checks": ["Each value is from one trajectory of a neutral atom into a slab at rest, by Born–Oppenheimer dynamics in VASP in the functional that is named. It hasn't been checked against measurements. That layer's height is the one above which the slab at rest has about one such atom per 30 Å²."], "members": [{"member": "bare α-quartz SiO₂(0001), closed by siloxane bridges", "note": "Its highest Si, which is bonded to 4 O, lies 0.0 Å above that layer, and its highest atom of any kind 0.6 Å. Its own record lists a doubt.", "r²SCAN": 3.72}, {"member": "α-quartz SiO₂(0001) with 9.7 geminal silanols per nm²", "note": "Its highest Si, which is bonded to 4 O, lies 0.0 Å above that layer, and its highest atom of any kind 1.0 Å. Its own record lists a doubt.", "r²SCAN": 0.01}, {"member": "α-quartz SiO₂(0001) with 9.7 geminal silanols per nm², after adding 2.8 HCl per nm²", "note": "Its highest Si, which is bonded to 4 O, lies 0.1 Å above that layer, and its highest atom of any kind 3.5 Å. Its own record lists a doubt.", "r²SCAN": -1.28}, {"member": "α-quartz SiO₂(0001) with 9.7 geminal silanols per nm², after adding 2.8 HF per nm²", "note": "Its highest Si, which is bonded to 4 O, lies 0.0 Å above that layer, and its highest atom of any kind 3.6 Å. Its own record lists a doubt.", "r²SCAN": -1.58}, {"member": "α-quartz SiO₂(0001) with 9.7 geminal silanols per nm², after adding 5.6 HCl per nm²", "note": "Its highest Si, which is bonded to 4 O, lies 0.1 Å above that layer, and its highest atom of any kind 5.2 Å. Its own record lists a doubt.", "r²SCAN": -1.39}, {"member": "α-quartz SiO₂(0001) with 9.7 geminal silanols per nm², after adding 5.6 HF per nm²", "note": "Its highest Si, which is bonded to 2 O and 3 F, lies 0.2 Å above that layer, and its highest atom of any kind 4.4 Å. Its own record lists a doubt.", "r²SCAN": -0.29}, {"member": "α-quartz SiO₂(0001) with 9.7 geminal silanols per nm², after 6.3 exchanges per nm² of OH for Cl", "note": "Its highest Si, which is bonded to 1 Cl and 3 O, lies 0.1 Å above that layer, and its highest atom of any kind 3.9 Å. Its own record lists a doubt.", "r²SCAN": 1.26}, {"member": "α-quartz SiO₂(0001) with 9.7 geminal silanols per nm², after 6.3 exchanges per nm² of OH for F", "note": "Its highest Si, which is bonded to 3 O and 1 F, lies 0.1 Å above that layer, and its highest atom of any kind 1.3 Å. Its own record lists a doubt.", "r²SCAN": -0.85}, {"member": "α-quartz SiO₂(0001) with 9.7 geminal silanols per nm², after 9.7 exchanges per nm² of OH for Cl", "note": "Its highest Si, which is bonded to 2 Cl and 2 O, lies 0.9 Å above that layer, and its highest atom of any kind 2.5 Å. Its own record lists a doubt.", "r²SCAN": 0.61}, {"member": "α-quartz SiO₂(0001) with 9.7 geminal silanols per nm², after 9.7 exchanges per nm² of OH for F", "note": "Its highest Si, which is bonded to 2 O and 2 F, lies 0.0 Å above that layer, and its highest atom of any kind 1.3 Å.", "r²SCAN": 0.06}]}, {"quantity": "the greatest kinetic energy of any of the slab's atoms, in eV", "methods_and_checks": ["Each value is from one trajectory of a neutral atom into a slab at rest, by Born–Oppenheimer dynamics in VASP in the functional that is named. It hasn't been checked against measurements."], "members": [{"member": "bare α-quartz SiO₂(0001), closed by siloxane bridges", "note": "Its own record lists a doubt.", "r²SCAN": 3.05}, {"member": "α-quartz SiO₂(0001) with 9.7 geminal silanols per nm²", "note": "Its own record lists a doubt.", "r²SCAN": 7.1}, {"member": "α-quartz SiO₂(0001) with 9.7 geminal silanols per nm², after adding 2.8 HCl per nm²", "note": "Its own record lists a doubt.", "r²SCAN": 7.5}, {"member": "α-quartz SiO₂(0001) with 9.7 geminal silanols per nm², after adding 2.8 HF per nm²", "note": "Its own record lists a doubt.", "r²SCAN": 8.41}, {"member": "α-quartz SiO₂(0001) with 9.7 geminal silanols per nm², after adding 5.6 HCl per nm²", "note": "Its own record lists a doubt.", "r²SCAN": 7.68}, {"member": "α-quartz SiO₂(0001) with 9.7 geminal silanols per nm², after adding 5.6 HF per nm²", "note": "Its own record lists a doubt.", "r²SCAN": 15.01}, {"member": "α-quartz SiO₂(0001) with 9.7 geminal silanols per nm², after 6.3 exchanges per nm² of OH for Cl", "note": "Its own record lists a doubt.", "r²SCAN": 6.29}, {"member": "α-quartz SiO₂(0001) with 9.7 geminal silanols per nm², after 6.3 exchanges per nm² of OH for F", "note": "Its own record lists a doubt.", "r²SCAN": 9.96}, {"member": "α-quartz SiO₂(0001) with 9.7 geminal silanols per nm², after 9.7 exchanges per nm² of OH for Cl", "note": "Its own record lists a doubt.", "r²SCAN": 8.96}, {"member": "α-quartz SiO₂(0001) with 9.7 geminal silanols per nm², after 9.7 exchanges per nm² of OH for F", "r²SCAN": 6.47}]}, {"quantity": "the potential energy at the step with the greatest force on the projectile, in eV", "methods_and_checks": ["Single points in VASP on structures from one r²SCAN trajectory for each member, counted from the slab at rest and the projectile far away. All the methods share those structures, and what an impact leaves is partly chance, so their agreement doesn't make a jump between members a trend. No such energy has been checked against a measurement."], "members": [{"member": "bare α-quartz SiO₂(0001), closed by siloxane bridges", "note": "Its own record lists a doubt.", "r²SCAN": 7.48, "r²SCAN+rVV10": 7.31, "PBEsol": 7.02, "RPBE": 8.21}, {"member": "α-quartz SiO₂(0001) with 9.7 geminal silanols per nm²", "note": "Its own record lists a doubt.", "r²SCAN": 10.15, "r²SCAN+rVV10": 9.96, "PBEsol": 9.62, "RPBE": 10.9}, {"member": "α-quartz SiO₂(0001) with 9.7 geminal silanols per nm², after adding 2.8 HCl per nm²", "note": "Its own record lists a doubt.", "r²SCAN": 7.74, "r²SCAN+rVV10": 7.58, "PBEsol": 7.48, "RPBE": 8.4}, {"member": "α-quartz SiO₂(0001) with 9.7 geminal silanols per nm², after adding 2.8 HF per nm²", "note": "Its own record lists a doubt.", "r²SCAN": 9.17, "r²SCAN+rVV10": 9.01, "PBEsol": 8.76, "RPBE": 9.87}, {"member": "α-quartz SiO₂(0001) with 9.7 geminal silanols per nm², after adding 5.6 HCl per nm²", "note": "Its own record lists a doubt.", "r²SCAN": 5.79, "r²SCAN+rVV10": 5.71, "PBEsol": 5.35, "RPBE": 5.89}, {"member": "α-quartz SiO₂(0001) with 9.7 geminal silanols per nm², after adding 5.6 HF per nm²", "note": "Its own record lists a doubt.", "r²SCAN": 9.15, "r²SCAN+rVV10": 9.03, "PBEsol": 8.74, "RPBE": 9.53}, {"member": "α-quartz SiO₂(0001) with 9.7 geminal silanols per nm², after 6.3 exchanges per nm² of OH for Cl", "note": "Its own record lists a doubt.", "r²SCAN": 10.15, "r²SCAN+rVV10": 9.91, "PBEsol": 9.53, "RPBE": 11.19}, {"member": "α-quartz SiO₂(0001) with 9.7 geminal silanols per nm², after 6.3 exchanges per nm² of OH for F", "note": "Its own record lists a doubt.", "r²SCAN": 9.35, "r²SCAN+rVV10": 9.25, "PBEsol": 8.97, "RPBE": 9.75}, {"member": "α-quartz SiO₂(0001) with 9.7 geminal silanols per nm², after 9.7 exchanges per nm² of OH for Cl", "note": "Its own record lists a doubt.", "r²SCAN": 10.77, "r²SCAN+rVV10": 10.57, "PBEsol": 10.17, "RPBE": 11.61}, {"member": "α-quartz SiO₂(0001) with 9.7 geminal silanols per nm², after 9.7 exchanges per nm² of OH for F", "r²SCAN": 5.09, "r²SCAN+rVV10": 4.99, "PBEsol": 4.85, "RPBE": 5.47}], "agreement": {"margin": 0.2, "all methods": {"on_each_member's_sign": {"agree": 10, "disagree": 0}, "on_each_pair's_order": {"agree": 40, "disagree": 0, "too_close_to_tell": 5}}, "r²SCAN+rVV10 against r²SCAN": {"on_each_member's_sign": {"agree": 10, "disagree": 0}, "on_each_pair's_order": {"agree": 41, "disagree": 0, "too_close_to_tell": 4}, "mean_difference": -0.152, "mean_absolute_difference_as_percent_of_the_mean_size": 1.8, "mean_absolute_difference_in_changes_between_members_as_percent_of_their_mean_size": 2.7}, "PBEsol against r²SCAN": {"on_each_member's_sign": {"agree": 10, "disagree": 0}, "on_each_pair's_order": {"agree": 41, "disagree": 0, "too_close_to_tell": 4}, "mean_difference": -0.435, "mean_absolute_difference_as_percent_of_the_mean_size": 5.1, "mean_absolute_difference_in_changes_between_members_as_percent_of_their_mean_size": 6.7}, "RPBE against r²SCAN": {"on_each_member's_sign": {"agree": 10, "disagree": 0}, "on_each_pair's_order": {"agree": 40, "disagree": 0, "too_close_to_tell": 5}, "mean_difference": 0.598, "mean_absolute_difference_as_percent_of_the_mean_size": 7.0, "mean_absolute_difference_in_changes_between_members_as_percent_of_their_mean_size": 14.6}}}, {"quantity": "the lasting energy of the relaxed slab and of all that left it, in eV", "methods_and_checks": ["Single points in VASP on structures from one r²SCAN trajectory for each member, counted from the slab at rest and the projectile far away. All the methods share those structures, and what an impact leaves is partly chance, so their agreement doesn't make a jump between members a trend. No such energy has been checked against a measurement. The periodic cells are small, which can change what leaves and the damage. Such cells were tested against much larger ones with Ar, on a learned potential. Where either cell lost an atom off its top, both lost as many in about 70%. The counts of broken bonds differed by 28% of their mean. Bonds are judged by distance."], "members": [{"member": "bare α-quartz SiO₂(0001), closed by siloxane bridges", "note": "Its own record lists a doubt.", "r²SCAN": 2.15, "r²SCAN+rVV10": 1.95, "PBEsol": 2.05, "RPBE": 3.01}, {"member": "α-quartz SiO₂(0001) with 9.7 geminal silanols per nm²", "note": "No bond is left broken or new. Its own record lists a doubt."}, {"member": "α-quartz SiO₂(0001) with 9.7 geminal silanols per nm², after adding 2.8 HCl per nm²", "note": "Its own record lists a doubt.", "r²SCAN": 0.56, "r²SCAN+rVV10": 0.77, "PBEsol": 0.89, "RPBE": -0.01}, {"member": "α-quartz SiO₂(0001) with 9.7 geminal silanols per nm², after adding 2.8 HF per nm²", "note": "Its own record lists a doubt.", "r²SCAN": 1.29, "r²SCAN+rVV10": 1.46, "PBEsol": 1.54, "RPBE": 0.8}, {"member": "α-quartz SiO₂(0001) with 9.7 geminal silanols per nm², after adding 5.6 HCl per nm²", "note": "Its own record lists a doubt.", "r²SCAN": 0.46, "r²SCAN+rVV10": 0.69, "PBEsol": 0.51, "RPBE": -0.11}, {"member": "α-quartz SiO₂(0001) with 9.7 geminal silanols per nm², after adding 5.6 HF per nm²", "note": "Its own record lists a doubt.", "r²SCAN": 4.86, "r²SCAN+rVV10": 4.87, "PBEsol": 4.22, "RPBE": 4.67}, {"member": "α-quartz SiO₂(0001) with 9.7 geminal silanols per nm², after 6.3 exchanges per nm² of OH for Cl", "note": "No bond is left broken or new. Its own record lists a doubt."}, {"member": "α-quartz SiO₂(0001) with 9.7 geminal silanols per nm², after 6.3 exchanges per nm² of OH for F", "note": "Its own record lists a doubt.", "r²SCAN": 3.94, "r²SCAN+rVV10": 3.81, "PBEsol": 3.64, "RPBE": 4.33}, {"member": "α-quartz SiO₂(0001) with 9.7 geminal silanols per nm², after 9.7 exchanges per nm² of OH for Cl", "note": "Its own record lists a doubt.", "r²SCAN": -0.03, "r²SCAN+rVV10": -0.08, "PBEsol": 0.0, "RPBE": -0.01}, {"member": "α-quartz SiO₂(0001) with 9.7 geminal silanols per nm², after 9.7 exchanges per nm² of OH for F", "note": "No bond is left broken or new."}], "agreement": {"margin": 0.3, "all methods": {"on_each_member's_sign": {"agree": 4, "disagree": 0, "too_close_to_tell": 3}, "on_each_pair's_order": {"agree": 18, "disagree": 0, "too_close_to_tell": 3}}, "r²SCAN+rVV10 against r²SCAN": {"on_each_member's_sign": {"agree": 6, "disagree": 0, "too_close_to_tell": 1}, "on_each_pair's_order": {"agree": 20, "disagree": 0, "too_close_to_tell": 1}, "mean_difference": 0.0343, "mean_absolute_difference_as_percent_of_the_mean_size": 7.5, "mean_absolute_difference_in_changes_between_members_as_percent_of_their_mean_size": 9.4}, "PBEsol against r²SCAN": {"on_each_member's_sign": {"agree": 6, "disagree": 0, "too_close_to_tell": 1}, "on_each_pair's_order": {"agree": 20, "disagree": 0, "too_close_to_tell": 1}, "mean_difference": -0.0543, "mean_absolute_difference_as_percent_of_the_mean_size": 12.8, "mean_absolute_difference_in_changes_between_members_as_percent_of_their_mean_size": 17.9}, "RPBE against r²SCAN": {"on_each_member's_sign": {"agree": 4, "disagree": 0, "too_close_to_tell": 3}, "on_each_pair's_order": {"agree": 18, "disagree": 0, "too_close_to_tell": 3}, "mean_difference": -0.0786, "mean_absolute_difference_as_percent_of_the_mean_size": 23.3, "mean_absolute_difference_in_changes_between_members_as_percent_of_their_mean_size": 28.9}}}]}